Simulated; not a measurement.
{"formula": "LuNi2Be3", "space_group": "P6/mmm", "property": "plasma frequency and Fermi velocity", "method": {"name": "r²SCAN", "program": "The DFT code and BoltzTraP2 26.3.1", "known_error": "In our tests on 28 metals, its plasma frequencies missed the measured ones by 13% in the median and were mostly too high, most of all in the magnets Fe and FeSn, at 1.7 and 2.6 times the measured."}, "notes": ["BoltzTraP2 interpolated the bands from 240 irreducible k-points. The sums over the Fermi surface are at 300 K, without spin–orbit coupling. The plasma frequency is Drude's, unscreened. All electrons are taken to have one mean free path λ, which isn't calculated. Correlations that make electrons heavier are left out."], "structure": {"cell": {"a": 4.753, "c": 3.589}, "sites": [["Lu", "1a", 0, 0, 0], ["Ni", "2c", "1/3", "2/3", 0], ["Be", "3g", 0.5, 0, 0.5]], "relaxed_in": "r²SCAN", "starting_structure": "a guess, made by putting other elements into another crystal's structure, and relaxing or resizing it with learned potentials"}, "values": {"plasma_frequency_eV": 5.8, "rms_fermi_velocity_1e5_m_per_s": 5.8, "resistivity_times_mean_free_path_1e-16_ohm_m2": 9.33, "lowest_plasma_frequency_eV": 5.14, "highest_plasma_frequency_eV": 6.95, "resistivity_times_mean_free_path_along_best_axis_1e-16_ohm_m2": 6.82, "resistivity_times_mean_free_path_along_worst_axis_1e-16_ohm_m2": 11.4}, "ground_state": {"method": "r²SCAN", "program": "dft", "energy_above_hull_meV_per_atom": 6, "magnetic_order": "none"}, "notes_on_the_results": {"notes": ["The plasma frequency is 5.14 eV in the ab plane and 6.95 along c, with a root mean square of 5.80. On their own k-mesh, these sums have 0.45 states per eV and atom at the Fermi level.", "The resistivity times λ is 11.4 × 10⁻¹⁶ Ω m² in the ab plane and 6.82 along c, with a harmonic mean of 9.33."]}, "run_times": {"this_property": ["r²SCAN single point with band energies, 3 runs (6 atoms, 704 k-points): from 5 s (bands at 98 k-points) to 7 s (bands at 320 k-points) on 4 vCPUs (AMD EPYC), summing to 18 s.", "BoltzTraP2, band interpolation and Boltzmann transport, 2 runs (6 atoms, 4 bands): 9 s (98 irreducible k-points) and 13 s (240 irreducible k-points) on 4 vCPUs (AMD EPYC).", "Together these used 2.7 vCPU-minutes."]}}